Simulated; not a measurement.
{"reaction": "Ni(CH2CHCH2)Cp + HCOOH → Ni(CH2CHCH2)(HCOO) + CpH", "what": "Protolysis in the gas: the HCOO of HCOOH takes the place of Cp on Ni, and that leaves with its H.", "abbreviations": {"CpH": "cyclopentadiene, C5H6", "Cp": "cyclopentadienyl, C5H5", "CH2CHCH2": "allyl", "HCOO": "formate"}, "about": "One reaction of two uncharged molecules in the gas. The first is a precursor for atomic layer or chemical vapour deposition, a fragment of one or the product of its earlier exchanges, and the other a co-reactant, etchant, by-product or radical that it may meet. Such reactions run where doses overlap, and are only analogues of those on a surface. The reaction was listed by rule, so the same pair may react faster in another way, and its molecules may never have been made. Each is taken as a monomer, though some, such as BH3 and many of Al's, dimerise. Formulas show which atoms are joined, and no multiple bonds.", "method": {"program": "PySCF 2.15.1, in Gaussian basis sets with density fitting. Elements beyond Kr have scalar-relativistic core potentials, and lighter ones no relativity.", "search": "The learned potential OrbMol-v2 searched each molecule's shapes, conformers and spins. It sought the path from random guesses with the bonds half made, and by drawing the free molecules together, and followed each saddle down on both sides. Isomers of one complex are taken to interconvert freely.", "structures": "The lowest few forms of each molecule and the lowest path's saddles were relaxed in ωB97X-D3(BJ), in def2-TZVP with def2-SVP on C and H. So were that path's intermediates, and the reactants' complex and the deepest one where the potential binds them by over 34 kJ/mol, in one whole spin. That functional also gave the harmonic vibrations (by finite differences), the dipoles, the Mayer bond orders and the Hirshfeld charges, whose free atoms are spherical, spin-restricted Hartree–Fock ones.", "energies": "Single points on those structures in def2-TZVPD, with no counterpoise correction. ωB97M-V is the main method, and each molecule has the spin that is lowest in it. Open shells are unrestricted, and so is a singlet saddle, pair's complex or molecule with a partly filled d shell, where ωB97X-D3(BJ) finds that lower. Those states were tested for stability only in that functional, from which the others start. The d⁰ molecules of Cr, Ru and Os were tested too, unless a doubt says otherwise, but are taken as open shells only where all four functionals prefer that by 8 kJ/mol or more, since exact exchange favours it. Other singlet molecules are restricted and untested. r²SCAN has no exact exchange, and usually puts barriers too low. Spin–orbit coupling is left out, but for the levels of free O, OH and halogen atoms, which are from separate first-order PBE0 runs in our DFT code.", "CCSD(T)": "On restricted Hartree–Fock orbitals with a frozen core, in def2-TZVPP, plus MP2's change on going to def2-QZVPP. It isn't extrapolated to a complete basis. Transition metals' outer s and p shells, and the d shells of Ga to Br and In to I, are correlated in these valence bases with no counterpoise correction, which overbinds their saddles and complexes (by up to 26 kJ/mol, or 39%, in a few tests in MP2).", "thermal_terms": "Ideal gases at 1 bar, of rigid rotors with unscaled harmonic vibrations, each in one conformer. The entropy of modes under about 100 cm⁻¹ is damped by Grimme's formula. All the methods share these terms.", "rates": "Transition-state theory from the free reactants over each saddle, with Eckart's tunnelling. That is in series with their meeting, as hard spheres 5 Å across, and with the products' parting, by detailed balance with such a meeting (or for a single product, with its falling apart at kT/h). They're forward rates, in the limit of high pressure, with any complex in a steady state. An error of 10 kJ/mol changes one eightfold at 300 °C. The shared entropies' error can be tenfold too, and isn't in the spread."}, "known_errors": ["Against measurements on small molecules, ωB97M-V missed three of our five marks. Its reaction enthalpies are off by 7 kJ/mol on average (8%) in 27 cases with no transition metal, which passed, and by 20 (24%) in 14 with one, which missed. Its 16 rates of abstraction are off threefold on average, which passed. Its 12 other rates are off twentyfold, and their changes between like cases by 106%, which missed. The worst are its only two of transition metals: Ti(NMe2)4 with NH3 is ten million times too slow, for no known reason, and Fe(CO)4 with H2, which changes spin, 20,000 times too fast. Its 20 activation energies are off by 7 kJ/mol (42%), which missed. In that order CCSD(T), which lacks that Ti case, is off by 6%, 16%, elevenfold, eightfold and 21%. Four more cases have no calculated rate. Nearly all the rates are of silanes and germanes, and none is of Mo, W, Ru, Rh or Ir, nor of an exchange between centres, a silylation, an addition to an oxo or a transfer of O.", "In 47 random cases with a rate, most of them small, a separate search from other random starts gave one over ten times higher in 1 (2%), by 300,000 times, and over ten times lower in 2.", "DFT refines only the potential's lowest saddle for a stage, unless that fails. "], "molecules": {"Ni(CH2CHCH2)Cp": {"spin": "singlet", "reacting_bonds": ["Ni–C 2.08 Å, order 0.43; summed over that group's 5 donor atoms, 1.74"], "charges_e": ["Ni +0.10"], "dipole_D": 0.98, "symmetry_number": 1}, "HCOOH": {"spin": "singlet", "reacting_bonds": ["H–O 0.97 Å, order 0.95"], "dipole_D": 1.52, "symmetry_number": 1}, "Ni(CH2CHCH2)(HCOO)": {"spin": "singlet", "reacting_bonds": ["Ni–O 1.97 Å, order 0.49; summed over that group's 2 donor atoms, 0.99"], "charges_e": ["Ni +0.18"], "dipole_D": 2.03, "symmetry_number": 1}, "CpH": {"spin": "singlet", "reacting_bonds": ["H–C 1.11 Å, order 0.92"], "dipole_D": 0.49, "symmetry_number": 2}}, "reaction_enthalpy_at_298_K_kJ_mol": {"ωB97M-V": 25.9, "PW6B95-D3(BJ)": 30.9, "PBE0-D3(BJ)": 33.8, "r²SCAN-D4": 40.1, "CCSD(T)": 48.0, "range": "22.1 kJ/mol, 62% of their mean size", "signs": "agree"}, "of_which_zero_point_kJ_mol": -2.1, "reaction_entropy_at_298_K_J_mol_K": 3.1, "ωB97M-V_reaction_free_energy_at_1_bar_kJ_mol": {"100 °C": 24.5, "200 °C": 23.8, "300 °C": 23.1, "400 °C": 22.4}, "paths": [{"whole_spin": "singlet", "tries": 184, "path": "The lowest found. A lower one may exist.", "stages": [{"saddle_between": "the reactants' complex and the products' complex, by descents on the potential, whose saddle is like this one", "imaginary_mode_cm-1": "1467i", "enthalpy_over_the_free_reactants_at_298_K_kJ_mol": {"ωB97M-V": 59.1, "PW6B95-D3(BJ)": 63.6, "PBE0-D3(BJ)": 47.4, "r²SCAN-D4": 40.4, "range": "23.2 kJ/mol, 44% of their mean size", "signs": "agree"}, "of_which_zero_point_kJ_mol": -10.5, "entropy_at_298_K_J_mol_K": -173.3, "parting": ["Ni–C 2.18 Å, order 0.39; summed over that group's 5 donor atoms, 0.85", "H–O 1.22 Å, order 0.45"], "forming": ["Ni–O 1.94 Å, order 0.43; summed over that group's 2 donor atoms, 0.46", "H–C 1.43 Å, order 0.46"], "charge_on_the_first_reactants_atoms_e": 0.07, "structure_Å": "Ni 0.00 0.00 0.00; C -1.78 0.61 0.75; H -2.19 1.06 -0.16; H -1.81 1.24 1.65; C -1.64 -0.78 0.86; H -1.47 -1.24 1.84; C -1.29 -1.47 -0.32; H -1.73 -1.16 -1.27; H -0.98 -2.52 -0.27; C 2.94 -0.69 0.32; H 3.61 -1.18 1.04; C 1.76 -1.34 -0.20; H 1.32 -2.25 0.21; C 1.45 -0.75 -1.44; H 0.71 -1.12 -2.16; C 2.47 0.22 -1.74; H 2.48 0.87 -2.62; C 3.38 0.22 -0.71; H 4.25 0.88 -0.63; O 0.72 1.77 0.32; C 1.48 2.08 1.26; H 1.52 3.15 1.56; O 2.24 1.30 1.91; H 2.46 0.31 1.22"}]}], "rates": {"°C": [100, 200, 300, 400], "log10_rate_constant_cm3_per_molecule_and_s": {"ωB97M-V": [-23.1, -21.4, -20.3, -19.4], "PW6B95-D3(BJ)": [-23.8, -21.9, -20.7, -19.8], "PBE0-D3(BJ)": [-21.6, -20.2, -19.2, -18.5], "r²SCAN-D4": [-21.2, -19.8, -18.9, -18.2], "range": [2.6, 2.1, 1.8, 1.6]}, "ωB97M-V_log10_chance_per_collision": [-13.7, -12.1, -10.9, -10.1], "ωB97M-V_limited_at_300_°C_by": "a saddle", "ωB97M-V_tunnelling_factor_at_the_highest_saddle": [4.5, 2.5, 1.8, 1.6]}, "doubts": ["Some of these results are doubtful; see the notes after them."], "notes_on_the_results": {"doubts": ["CCSD(T) is unsure for Ni(CH2CHCH2)Cp, whose T1 diagnostic is 0.048.", "CCSD(T) is unsure for Ni(CH2CHCH2)(HCOO), whose T1 diagnostic is 0.051.", "On the potential the singlet saddle's descent towards the reactants stops in a strained form, about 51 kJ/mol over them. The way between the two wasn't sought, so the barrier may be higher."]}, "run_times": ["search over shapes, conformers and spins, with the learned potential OrbMol-v2, 4 runs (5 to 19 atoms): 20 to 191 s each on 4 vCPUs (AMD EPYC).", "ωB97X-D3(BJ) relaxations and vibrations, and single points in four functionals, in PySCF, 2 runs (13 to 19 atoms): 648 to 1,217 s each on 8 vCPUs (AMD EPYC, Intel Xeon).", "ωB97X-D3(BJ) relaxations and vibrations, and single points in four functionals, in PySCF, 2 runs (5 to 11 atoms): 63 to 154 s each on 4 vCPUs (AMD EPYC).", "search for a reaction's path, with the learned potential OrbMol-v2, 2 runs (24 atoms): 813 to 1,413 s each on 16 vCPUs (AMD EPYC).", "ωB97X-D3(BJ) saddle search and vibrations, and single points in four functionals, in PySCF (24 atoms): 4,735 s on 8 vCPUs (Intel Xeon).", "CCSD(T) in a triple-zeta basis, and MP2 in that and a quadruple-zeta one, in PySCF (19 atoms): 6,221 s on 32 vCPUs (AMD EPYC).", "CCSD(T) in a triple-zeta basis, and MP2 in that and a quadruple-zeta one, in PySCF (5 atoms): 26 s on 4 vCPUs (AMD EPYC).", "CCSD(T) in a triple-zeta basis, and MP2 in that and a quadruple-zeta one, in PySCF (13 atoms): 1,974 s on 16 vCPUs (AMD EPYC).", "CCSD(T) in a triple-zeta basis, and MP2 in that and a quadruple-zeta one, in PySCF (11 atoms): 295 s on 8 vCPUs (AMD EPYC)."]}